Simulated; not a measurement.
{"material": "Fd-3m Si(111) on R-3c TeO₃(10-11)", "family": "junctions of semiconductors and insulators", "design": {"substrate": "TeO3", "film": "Si", "fit": 1}, "method": "One abrupt interface between two stoichiometric slabs in vacuum, at 0 K, with the film strained to the substrate. Indices are on the axes of each space group's standard setting. Each crystal was relaxed beforehand in r²SCAN+rVV10 in VASP. The learned potential PET-MAD ranked its faces and endings, and with D3 chose the arrangement, and but for magnetic metals and some other magnets set the film's thinning and inner displacements and each slab's far face, which DFT holds as they are. r²SCAN+rVV10 in our DFT code (PAW, 480 eV, dipole correction) relaxed up to 6 Å on each side of the interface, and the same atoms of each slab alone, for up to three pairs of endings. The values are those of the pair with the highest work of separation less the cost of its two cuts, which is the potential's less what the bare slabs gain in DFT. Band edges are those of the unstrained bulk crystals in HSE06, plus any spin–orbit shift from r²SCAN in VASP, lined up by the atoms' potentials in each slab's middle, and followed to the interface along any field there.", "check_against_measurements": {"summary": "The valence offsets were compared with published measurements on 103 pairs, whatever face was measured, and the conduction offsets on 40, many of them derived from measured gaps. They were 0.91 and 0.93 eV off (root mean square). Half of the valence offsets were within 0.38 eV, but 19 missed by over 1 eV, and the worst by 3.9 eV. Sorted afterwards, those with a face that is said to be made neutral by a partly filled plane, or with a warning of a field, did no better than predicting no change, and those with a gap of over 6 eV were about 1.2 eV off. The work and the dipole are unchecked. About a fifth of the library was added after this comparison: most of its magnets, ordered alloys and semimetals, every crystal of over 24 atoms, and those with Pr, Nd or a noble gas.", "properties": {"valence offset": {"bar": "missed, with a mean error in a change of 0.92 eV, against a bar of 0.35 and 1.76 for predicting no change", "least_change_taken_as_resolved": "0.95 eV"}, "conduction offset": {"bar": "missed, with a mean error in a change of 0.70 eV, against a bar of 0.35 and 1.42 for predicting no change", "least_change_taken_as_resolved": "0.95 eV"}}}, "warnings": ["Nothing tests how far the two crystals would react in time, or whether this interface could be grown. Other faces, endings or oxygen contents can give very different values."], "caution": "Some of these results are doubtful; see the notes after them.", "substrate": {"formula": "TeO3", "space_group": "R-3c", "lattice_lengths_A": [4.883, 4.883, 13.041], "face": "(10-11)", "cells_in_the_ending": 2, "outer_planes_before_relaxing": "O, O₂ at 0.6 Å, Te₂ at 1.0 Å, O₂ at 1.4 Å", "on_the_relaxed_bare_face": "each element's outermost atom lies at a depth of 0.0 Å for O and 1.3 Å for Te", "hse06_gap_eV": 3.15, "r2scan_rvv10_gap_without_spin_orbit_coupling_eV": 2.13, "spin_orbit_coupling_included": true}, "film": {"formula": "Si", "space_group": "Fd-3m", "lattice_lengths_A": [5.431, 5.431, 5.431], "face": "(111)", "cells_in_the_ending": 1, "outer_planes_before_relaxing": "Si, Si at 0.8 Å", "note": "The lattice lengths are the unstrained crystal's, and the bare levels the strained film's.", "hse06_gap_eV": 1.12, "r2scan_rvv10_gap_without_spin_orbit_coupling_eV": 0.72, "spin_orbit_coupling_included": false}, "fit": "7 cells of Si(111) on 4 of TeO₃(10-11), with [12-3] along [1-210], in 89.3 Å² and 263 atoms; the film is strained by +3.9% and −3.9% in the plane and +0.1% along its normal", "values": {"valence_offset_eV": 2.49, "conduction_offset_eV": 0.46, "shortest_distance_across_A": 1.61, "alignment": "staggered (type II), with the lower conduction edge in TeO₃ and the higher valence edge in Si"}, "standard_errors": {"valence_offset_eV": 0.2, "conduction_offset_eV": 0.2}, "definitions": {"valence_offset_eV": "The film's valence edge less the substrate's.", "conduction_offset_eV": "The film's conduction edge less the substrate's.", "shortest_distance_across_A": "The shortest distance between an atom of the substrate and one of the film.", "standard_errors": "Rough allowances for tied endings, a field in a slab, charge in r²SCAN's bands or a semimetal's gap on the k-mesh. They aren't statistical, and leave out the method's own error."}, "search": ["the learned potential PET-MAD, with D3's dispersion, relaxed 32 placings, and has a work of separation of 4.43 J/m² for this one", "TeO₃(10-11) is made neutral by a partly filled outer plane, and ends, before relaxing and in 2 cells of its face, in O, O₂ at 0.6 Å, Te₂ at 1.0 Å, O₂ at 1.4 Å", "Si ends, before relaxing and in one cell of its face, in Si, Si at 0.8 Å", "the far face of Si, away from the interface, is capped with hydrogen, which the count of atoms includes"], "bonding": "shortest distance across 1.61 Å (Si–O, the film's atom first); contacts within 1.17 times their covalent radii and 0.7 Å of both atoms' shortest: Si–O 9.0 per nm² at 1.61–1.65 Å", "structure": {"cell_A": [[-9.766, 0.0, 0.0], [-4.883, -9.14, 0.0], [0.0, 0.0, 60.48]], "symbols": "O O O Te Te O O O O O O Te Te O O O O O O Te Te O O O O O O Te Te O O O O O O Te Te O O O O O O Te Te O O O O O O Te Te O O O O O O Te Te O O O O O O Te Te O O O O O O Te Te O O O O O O Te Te O O O O O O Te Te O O O O O O Te Te O O O O O O Te Te O O O O O O Te Te O O O O O O Te Te O O O O O O Te Te O O O O O O Te Te O O O Si Si Si Si Si Si Si Si Si Si Si Si Si Si Si Si H Si Si Si Si Si Si Si Si Si Si Si Si Si Si Si Si H Si Si Si Si Si Si Si Si Si Si Si Si Si Si Si Si H Si Si Si Si Si Si Si Si Si Si Si Si Si Si Si Si H Si Si Si Si Si Si Si Si Si Si Si Si Si Si Si Si H Si Si Si Si Si Si Si Si Si Si Si Si Si Si Si Si H Si Si Si Si Si Si Si Si Si Si Si Si Si Si Si Si H", "substrate_atoms": 144, "positions_from_the_learned_potential_A": [[-9.45, -0.79, 7.9], [-8.72, -7.25, 7.98], [-5.05, -1.95, 8.26], [-4.83, -8.21, 9.15], [-7.38, -3.54, 9.18], [-11.42, -9.09, 9.55], [-8.93, -4.56, 9.49], [-5.62, -6.65, 10.05], [-8.02, -2.02, 10.1], [-8.88, -8.74, 10.8], [-6.44, -4.15, 10.7], [-4.88, -5.24, 11.16], [-7.28, -0.6, 11.22], [-8.17, -6.23, 11.56], [-5.72, -1.64, 11.56], [-6.53, -8.28, 12.18], [-9.03, -3.74, 12.11], [-5.73, -5.82, 12.76], [-8.16, -1.27, 12.78], [-7.32, -6.84, 13.21], [-4.87, -2.29, 13.2], [-8.89, -7.85, 13.6], [-6.45, -3.29, 13.6], [-8.01, -5.38, 14.21], [-5.57, -0.81, 14.21], [-6.45, -7.48, 14.78], [-8.89, -2.91, 14.78], [-7.32, -3.91, 15.22], [-4.88, -8.48, 15.22], [-5.76, -4.91, 15.66], [-8.2, -0.34, 15.66], [-9.08, -7.01, 16.22], [-6.64, -2.44, 16.22], [-8.2, -4.55, 16.79], [-5.76, -9.12, 16.79], [-4.88, -5.55, 17.23], [-7.32, -0.98, 17.23], [-6.45, -6.55, 17.67], [-8.89, -1.98, 17.67], [-5.57, -4.08, 18.23], [-8.01, -8.65, 18.23], [-8.89, -6.18, 18.8], [-6.45, -1.61, 18.8], [-4.88, -2.61, 19.24], [-7.32, -7.18, 19.24], [-8.2, -3.61, 19.68], [-5.76, -8.18, 19.68], [-6.64, -5.71, 20.24], [-9.08, -1.14, 20.24], [-5.77, -3.22, 20.86], [-8.18, -7.8, 20.86], [-7.33, -4.25, 21.26], [-4.9, -8.82, 21.25], [-8.9, -5.27, 21.75], [-6.5, -0.65, 21.63], [-8.1, -2.81, 22.28], [-5.66, -7.38, 22.3], [-6.46, -4.87, 22.91], [-8.96, -0.32, 22.89], [-7.36, -1.32, 23.2], [-4.86, -5.91, 23.23], [-5.7, -2.28, 23.51], [-8.25, -6.94, 23.81], [-9.1, -4.47, 24.45], [-6.66, -9.04, 24.59], [-8.06, -1.97, 24.86], [-5.63, -6.53, 24.9], [-5.01, -2.97, 25.15], [-7.33, -7.45, 25.39], [-8.08, -3.86, 26.73], [-8.69, -8.67, 26.52], [-9.29, -6.85, 28.39], [-4.56, -0.79, 7.9], [-13.61, -7.25, 7.98], [-9.93, -1.95, 8.26], [-9.71, -8.21, 9.15], [-2.5, -3.54, 9.18], [-6.54, -9.09, 9.55], [-4.05, -4.56, 9.49], [-10.5, -6.65, 10.05], [-3.14, -2.02, 10.1], [-13.77, -8.74, 10.8], [-11.32, -4.15, 10.7], [-9.76, -5.24, 11.16], [-2.4, -0.6, 11.22], [-13.06, -6.23, 11.56], [-10.6, -1.64, 11.56], [-11.42, -8.28, 12.18], [-4.14, -3.74, 12.11], [-10.61, -5.82, 12.76], [-3.28, -1.27, 12.78], [-12.2, -6.84, 13.21], [-9.76, -2.29, 13.2], [-13.77, -7.85, 13.6], [-11.33, -3.29, 13.6], [-3.13, -5.38, 14.21], [-0.69, -0.81, 14.21], [-11.33, -7.48, 14.78], [-4.01, -2.91, 14.78], [-2.44, -3.91, 15.22], [-9.77, -8.48, 15.22], [-10.64, -4.91, 15.66], [-3.32, -0.34, 15.66], [-4.2, -7.01, 16.22], [-1.76, -2.44, 16.22], [-3.32, -4.55, 16.79], [-10.64, -9.12, 16.79], [-9.77, -5.55, 17.23], [-2.44, -0.98, 17.23], [-11.33, -6.55, 17.67], [-4.01, -1.98, 17.67], [-10.45, -4.08, 18.23], [-12.89, -8.65, 18.23], [-4.01, -6.18, 18.8], [-1.56, -1.61, 18.8], [-9.77, -2.61, 19.24], [-12.21, -7.18, 19.24], [-3.32, -3.61, 19.68], [-10.64, -8.18, 19.68], [-11.52, -5.71, 20.24], [-4.2, -1.14, 20.24], [-10.63, -3.23, 20.87], [-13.1, -7.79, 20.86], [-2.44, -4.23, 21.26], [-9.76, -8.81, 21.26], [-4.06, -5.2, 21.66], [-1.58, -0.69, 21.77], [-3.18, -2.79, 22.34], [-10.49, -7.35, 22.31], [-11.37, -4.85, 22.91], [-4.01, -0.28, 22.91], [-2.45, -1.34, 23.36], [-9.81, -5.87, 23.31], [-10.73, -2.37, 23.93], [-13.03, -6.9, 23.55], [-4.12, -4.48, 24.39], [-11.47, -9.0, 24.24], [-3.42, -1.95, 25.01], [-10.64, -6.6, 24.98], [-9.64, -2.98, 25.54], [-12.26, -7.58, 25.22], [-11.05, -4.28, 26.51], [-11.88, -9.07, 26.79], [-12.24, -6.04, 28.09], [-10.52, -7.55, 51.09], [-12.66, -7.08, 50.33], [-12.67, -7.08, 47.98], [-7.14, -0.09, 47.2], [-7.17, -0.08, 44.85], [-10.7, -7.45, 44.07], [-10.66, -7.48, 41.71], [-12.79, -7.02, 40.93], [-12.75, -7.04, 38.57], [-7.21, -0.06, 37.79], [-7.17, -0.08, 35.44], [-10.7, -7.45, 34.65], [-10.73, -7.44, 32.29], [-12.85, -6.96, 31.46], [-13.01, -7.12, 29.07], [-7.27, -0.05, 28.35], [-10.51, -7.55, 52.58], [-6.34, -2.32, 51.09], [-8.48, -1.86, 50.33], [-8.49, -1.86, 47.98], [-7.84, -4.01, 47.2], [-7.87, -3.99, 44.85], [-6.51, -2.23, 44.07], [-6.47, -2.25, 41.71], [-8.61, -1.8, 40.93], [-8.57, -1.82, 38.57], [-7.91, -3.97, 37.79], [-7.87, -3.99, 35.44], [-6.51, -2.23, 34.65], [-6.53, -2.23, 32.32], [-8.66, -1.74, 31.54], [-8.61, -1.78, 29.19], [-7.95, -3.86, 28.34], [-6.32, -2.33, 52.58], [-14.01, -8.85, 51.09], [-6.39, -8.39, 50.33], [-6.4, -8.39, 47.98], [-0.86, -1.4, 47.2], [-0.89, -1.38, 44.85], [-14.19, -8.76, 44.07], [-14.15, -8.78, 41.71], [-6.51, -8.32, 40.93], [-6.47, -8.35, 38.57], [-0.93, -1.36, 37.79], [-0.89, -1.38, 35.44], [-14.19, -8.76, 34.65], [-14.22, -8.72, 32.28], [-6.62, -8.29, 31.51], [-6.71, -8.4, 29.15], [-0.97, -1.3, 28.55], [-13.99, -8.86, 52.58], [-9.83, -3.63, 51.09], [-2.2, -3.17, 50.33], [-2.21, -3.16, 47.98], [-11.33, -5.31, 47.2], [-11.36, -5.3, 44.85], [-10.0, -3.54, 44.07], [-9.96, -3.56, 41.71], [-2.33, -3.1, 40.93], [-2.29, -3.12, 38.57], [-11.4, -5.28, 37.79], [-11.36, -5.3, 35.44], [-10.0, -3.54, 34.65], [-10.03, -3.5, 32.3], [-2.4, -3.06, 31.52], [-2.48, -2.91, 29.17], [-11.32, -4.69, 28.02], [-9.81, -3.64, 52.58], [-2.85, -1.02, 51.09], [-4.99, -0.55, 50.33], [-5.0, -0.55, 47.98], [-4.35, -2.7, 47.2], [-4.38, -2.69, 44.85], [-3.02, -0.93, 44.07], [-2.99, -0.95, 41.71], [-5.12, -0.49, 40.93], [-5.08, -0.51, 38.57], [-4.42, -2.67, 37.79], [-4.38, -2.69, 35.44], [-3.02, -0.93, 34.65], [-3.04, -0.93, 32.32], [-5.18, -0.47, 31.56], [-5.25, -0.72, 29.25], [-4.56, -2.71, 28.26], [-2.83, -1.03, 52.58], [-3.55, -4.93, 51.09], [-5.69, -4.47, 50.33], [-5.7, -4.47, 47.98], [-5.05, -6.62, 47.2], [-5.08, -6.61, 44.85], [-3.72, -4.84, 44.07], [-3.68, -4.86, 41.71], [-5.81, -4.41, 40.93], [-5.78, -4.43, 38.57], [-5.12, -6.58, 37.79], [-5.08, -6.61, 35.44], [-3.72, -4.84, 34.65], [-3.75, -4.83, 32.29], [-5.9, -4.38, 31.51], [-5.85, -4.43, 29.14], [-5.42, -6.62, 28.55], [-3.53, -4.94, 52.58], [-7.04, -6.24, 51.09], [-9.18, -5.78, 50.33], [-9.19, -5.78, 47.98], [-8.54, -7.92, 47.2], [-8.57, -7.91, 44.85], [-7.21, -6.15, 44.07], [-7.17, -6.17, 41.71], [-9.3, -5.71, 40.93], [-9.26, -5.74, 38.57], [-8.61, -7.89, 37.79], [-8.57, -7.91, 35.44], [-7.21, -6.15, 34.65], [-7.25, -6.14, 32.29], [-9.4, -5.65, 31.52], [-9.45, -5.42, 29.18], [-8.81, -8.37, 28.08], [-7.02, -6.25, 52.58]], "relaxed_positions_A": [[-9.45, -0.79, 7.9], [-8.72, -7.25, 7.98], [-5.05, -1.95, 8.26], [-4.83, -8.21, 9.15], [-7.38, -3.54, 9.18], [-11.42, -9.09, 9.55], [-8.93, -4.56, 9.49], [-5.62, -6.65, 10.05], [-8.02, -2.02, 10.1], [-8.88, -8.74, 10.8], [-6.44, -4.15, 10.7], [-4.88, -5.24, 11.16], [-7.28, -0.6, 11.22], [-8.17, -6.23, 11.56], [-5.72, -1.64, 11.56], [-6.53, -8.28, 12.18], [-9.03, -3.74, 12.11], [-5.73, -5.82, 12.76], [-8.16, -1.27, 12.78], [-7.32, -6.84, 13.21], [-4.87, -2.29, 13.2], [-8.89, -7.85, 13.6], [-6.45, -3.29, 13.6], [-8.01, -5.38, 14.21], [-5.57, -0.81, 14.21], [-6.45, -7.48, 14.78], [-8.89, -2.91, 14.78], [-7.32, -3.91, 15.22], [-4.88, -8.48, 15.22], [-5.76, -4.91, 15.66], [-8.2, -0.34, 15.66], [-9.08, -7.01, 16.22], [-6.64, -2.44, 16.22], [-8.2, -4.55, 16.79], [-5.76, -9.12, 16.79], [-4.88, -5.55, 17.23], [-7.32, -0.98, 17.23], [-6.45, -6.55, 17.67], [-8.89, -1.98, 17.67], [-5.57, -4.08, 18.23], [-8.01, -8.65, 18.23], [-8.89, -6.18, 18.8], [-6.45, -1.61, 18.8], [-4.88, -2.61, 19.24], [-7.32, -7.18, 19.24], [-8.2, -3.61, 19.68], [-5.76, -8.18, 19.68], [-6.64, -5.71, 20.24], [-9.08, -1.14, 20.24], [-5.77, -3.23, 20.82], [-8.19, -7.81, 20.83], [-7.32, -4.25, 21.26], [-4.91, -8.82, 21.26], [-8.87, -5.27, 21.78], [-6.49, -0.62, 21.62], [-8.06, -2.8, 22.25], [-5.63, -7.37, 22.27], [-6.42, -4.86, 22.87], [-8.93, -0.33, 22.85], [-7.33, -1.32, 23.2], [-4.83, -5.92, 23.23], [-5.67, -2.23, 23.46], [-8.26, -6.92, 23.85], [-9.12, -4.45, 24.43], [-6.68, -9.05, 24.56], [-8.02, -1.98, 24.81], [-5.63, -6.53, 24.84], [-5.06, -3.01, 25.11], [-7.33, -7.47, 25.4], [-8.1, -3.85, 26.7], [-8.72, -8.62, 26.43], [-9.31, -6.81, 28.27], [-4.56, -0.79, 7.9], [-13.61, -7.25, 7.98], [-9.93, -1.95, 8.26], [-9.71, -8.21, 9.15], [-2.5, -3.54, 9.18], [-6.54, -9.09, 9.55], [-4.05, -4.56, 9.49], [-10.5, -6.65, 10.05], [-3.14, -2.02, 10.1], [-13.77, -8.74, 10.8], [-11.32, -4.15, 10.7], [-9.76, -5.24, 11.16], [-2.4, -0.6, 11.22], [-13.06, -6.23, 11.56], [-10.6, -1.64, 11.56], [-11.42, -8.28, 12.18], [-4.14, -3.74, 12.11], [-10.61, -5.82, 12.76], [-3.28, -1.27, 12.78], [-12.2, -6.84, 13.21], [-9.76, -2.29, 13.2], [-13.77, -7.85, 13.6], [-11.33, -3.29, 13.6], [-3.13, -5.38, 14.21], [-0.69, -0.81, 14.21], [-11.33, -7.48, 14.78], [-4.01, -2.91, 14.78], [-2.44, -3.91, 15.22], [-9.77, -8.48, 15.22], [-10.64, -4.91, 15.66], [-3.32, -0.34, 15.66], [-4.2, -7.01, 16.22], [-1.76, -2.44, 16.22], [-3.32, -4.55, 16.79], [-10.64, -9.12, 16.79], [-9.77, -5.55, 17.23], [-2.44, -0.98, 17.23], [-11.33, -6.55, 17.67], [-4.01, -1.98, 17.67], [-10.45, -4.08, 18.23], [-12.89, -8.65, 18.23], [-4.01, -6.18, 18.8], [-1.56, -1.61, 18.8], [-9.77, -2.61, 19.24], [-12.21, -7.18, 19.24], [-3.32, -3.61, 19.68], [-10.64, -8.18, 19.68], [-11.52, -5.71, 20.24], [-4.2, -1.14, 20.24], [-10.64, -3.24, 20.83], [-13.11, -7.8, 20.82], [-2.44, -4.23, 21.26], [-9.75, -8.81, 21.27], [-4.04, -5.2, 21.65], [-1.57, -0.68, 21.79], [-3.15, -2.79, 22.3], [-10.44, -7.33, 22.29], [-11.35, -4.87, 22.87], [-3.97, -0.27, 22.88], [-2.44, -1.36, 23.37], [-9.8, -5.87, 23.34], [-10.75, -2.38, 23.92], [-13.03, -6.92, 23.51], [-4.1, -4.49, 24.35], [-11.5, -8.98, 24.2], [-3.47, -1.96, 24.96], [-10.65, -6.59, 24.95], [-9.63, -2.98, 25.57], [-12.27, -7.58, 25.22], [-11.0, -4.25, 26.48], [-11.87, -9.02, 26.72], [-12.26, -5.99, 27.99], [-10.52, -7.51, 51.04], [-12.66, -7.05, 50.28], [-12.67, -7.05, 47.94], [-7.13, -0.06, 47.16], [-7.16, -0.04, 44.81], [-10.69, -7.42, 44.02], [-10.65, -7.44, 41.67], [-12.78, -6.98, 40.88], [-12.75, -7.01, 38.53], [-7.2, -0.02, 37.74], [-7.16, -0.04, 35.39], [-10.69, -7.42, 34.6], [-10.7, -7.43, 32.25], [-12.81, -6.93, 31.41], [-12.95, -7.07, 29.04], [-7.25, 0.0, 28.31], [-10.5, -7.52, 52.53], [-6.33, -2.29, 51.04], [-8.47, -1.83, 50.28], [-8.48, -1.82, 47.94], [-7.83, -3.97, 47.16], [-7.86, -3.96, 44.81], [-6.51, -2.2, 44.02], [-6.47, -2.22, 41.67], [-8.6, -1.76, 40.88], [-8.56, -1.78, 38.53], [-7.9, -3.94, 37.74], [-7.86, -3.96, 35.39], [-6.51, -2.2, 34.6], [-6.51, -2.2, 32.27], [-8.64, -1.71, 31.49], [-8.58, -1.73, 29.14], [-7.97, -3.84, 28.32], [-6.31, -2.3, 52.53], [-14.01, -8.82, 51.04], [-6.38, -8.35, 50.28], [-6.39, -8.35, 47.94], [-0.86, -1.36, 47.16], [-0.89, -1.35, 44.81], [-14.18, -8.72, 44.02], [-14.14, -8.75, 41.67], [-6.51, -8.29, 40.88], [-6.47, -8.31, 38.53], [-0.92, -1.33, 37.74], [-0.89, -1.35, 35.39], [-14.18, -8.72, 34.6], [-14.19, -8.69, 32.22], [-6.59, -8.27, 31.47], [-6.71, -8.32, 29.08], [-0.99, -1.27, 28.73], [-13.99, -8.82, 52.53], [-9.82, -3.59, 51.04], [-2.19, -3.13, 50.28], [-2.2, -3.13, 47.94], [-11.32, -5.28, 47.16], [-11.35, -5.26, 44.81], [-9.99, -3.5, 44.02], [-9.95, -3.52, 41.67], [-2.32, -3.07, 40.88], [-2.28, -3.09, 38.53], [-11.39, -5.24, 37.74], [-11.35, -5.26, 35.39], [-9.99, -3.5, 34.6], [-10.01, -3.48, 32.25], [-2.39, -3.04, 31.48], [-2.52, -2.9, 29.14], [-11.3, -4.66, 28.01], [-9.8, -3.6, 52.53], [-2.84, -0.98, 51.04], [-4.98, -0.52, 50.28], [-4.99, -0.52, 47.94], [-4.34, -2.67, 47.16], [-4.37, -2.65, 44.81], [-3.02, -0.89, 44.02], [-2.98, -0.91, 41.67], [-5.11, -0.46, 40.88], [-5.07, -0.48, 38.53], [-4.41, -2.63, 37.74], [-4.37, -2.65, 35.39], [-3.02, -0.89, 34.6], [-3.03, -0.91, 32.27], [-5.16, -0.45, 31.49], [-5.23, -0.7, 29.17], [-4.53, -2.64, 28.09], [-2.83, -0.99, 52.53], [-3.54, -4.9, 51.04], [-5.68, -4.44, 50.28], [-5.69, -4.43, 47.94], [-5.04, -6.58, 47.16], [-5.07, -6.57, 44.81], [-3.72, -4.81, 44.02], [-3.68, -4.83, 41.67], [-5.81, -4.37, 40.88], [-5.77, -4.39, 38.53], [-5.11, -6.55, 37.74], [-5.07, -6.57, 35.39], [-3.72, -4.81, 34.6], [-3.74, -4.81, 32.24], [-5.88, -4.36, 31.45], [-5.83, -4.3, 29.07], [-5.37, -6.53, 28.71], [-3.52, -4.91, 52.53], [-7.03, -6.21, 51.04], [-9.17, -5.74, 50.28], [-9.18, -5.74, 47.94], [-8.53, -7.89, 47.16], [-8.56, -7.88, 44.81], [-7.2, -6.11, 44.02], [-7.16, -6.14, 41.67], [-9.3, -5.68, 40.88], [-9.26, -5.7, 38.53], [-8.6, -7.85, 37.74], [-8.56, -7.88, 35.39], [-7.2, -6.11, 34.6], [-7.23, -6.11, 32.24], [-9.37, -5.64, 31.47], [-9.44, -5.42, 29.14], [-8.81, -8.33, 28.03], [-7.01, -6.21, 52.53]], "largest_force_eV_per_A": 0.054}, "notes_on_the_results": {"warnings": ["The slab of TeO₃ carries a field, by which its levels are put 0.32 eV higher at the interface than in its middle. The values are less sure for that.", "Alone, the slab of TeO₃ has states deep in its gap, as a face that isn't fully reconstructed does. Its bare levels, the dipole and the work may therefore be far from a real surface's, and so may the line-up where the crystals hardly bond.", "Alone, the slab of Si has states deep in its gap, as a face that isn't fully reconstructed does. Its bare levels, the dipole and the work may therefore be far from a real surface's, and so may the line-up where the crystals hardly bond.", "In r²SCAN's narrower gaps the two crystals' bands overlap, so charge that passes between them may make the offsets too small.", "The joined cell has rearranged, moving an atom of O in TeO₃ by 2.5 Å, and another search could end elsewhere.", "The crystals have begun to react or mix, and the values include that. These atoms have lost at least half of their shortest bonds to their own crystal, and are bonded to the other: 2 O of TeO₃ (from Te to Si).", "Alone, the slab of TeO₃ has rearranged, moving an atom of O by 3.1 Å. Its bare levels are that slab's, and the work is measured against it."]}, "run_times": ["structure search with the learned potential PET-MAD and D3 (263 atoms): 683 s on 16 vCPUs (Intel Xeon).", "r²SCAN+rVV10 potentials and edges of a bulk crystal in our DFT code, 2 runs (2 to 8 atoms): 5 to 7 s each on 16 vCPUs (Intel Xeon).", "HSE06 band edges of a bulk crystal in our DFT code, 2 runs (2 to 8 atoms): 6 to 11 s each on 16 vCPUs (AMD EPYC, Intel Xeon).", "r²SCAN+rVV10 relaxation of a slab in our DFT code, 3 runs (119 to 263 atoms): 76 to 792 s each on 16 vCPUs (AMD EPYC, Intel Xeon).", "r²SCAN+rVV10 single point of a slab in our DFT code, 3 runs (119 to 263 atoms): 99 to 700 s each on 16 vCPUs (Intel Xeon)."]}